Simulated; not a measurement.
{"formula": "MnTh6Cl15", "space_group": "Im-3m", "property": "magnetic ground state among collinear orders", "method": {"name": "r²SCAN+rVV10", "program": "dft", "known_error": "On oxides and halides that come out as metals without a U in our tests, it told rightly whether a magnet has a net moment or is an antiferromagnet in 25 of 44, and gave moments to 32 of 38 that have no magnetic order. Its competing phases and elements may have used any of our builds. Put on one zero, their energies agreed within 0.13 meV per atom in nine of ten, but about one magnetic run in fifty ended in another state."}, "notes": ["The values leave out spin–orbit coupling."], "caution": "Some of these results are doubtful; see the notes after them.", "structure": {"cell": {"a": 11.059}, "sites": [["Mn", "2a", 0, 0, 0], ["Th", "12e", 0.2462, 0, 0], ["Cl", "6b", 0, 0.5, 0.5], ["Cl", "24h", 0, 0.2521, 0.2521]], "relaxed_in": "r²SCAN+rVV10", "starting_structure": "a guess, made by putting other elements into another crystal's structure, and relaxing or resizing it with learned potentials"}, "values": {"magnetic_order": "none", "kind_of_order_is_decided_in_this_method": true, "net_moment_μB_per_formula_unit": 0.0, "list_of_orders": [{"order": "no moments", "energy_meV_per_magnetic_atom": -209}, {"order": "spins opposed in half of the Mn–Mn pairs at 9.67 Å (2.7 μB on Mn)", "energy_meV_per_magnetic_atom": -3.8}, {"order": "parallel spins (2.7 μB on Mn)", "energy_meV_per_magnetic_atom": 0}, {"order": "spins opposed in all of the Mn–Mn pairs at 9.67 Å (2.7 μB on Mn)", "energy_meV_per_magnetic_atom": 0.0}]}, "ground_state": {"method": "r²SCAN+rVV10", "program": "dft", "energy_above_hull_meV_per_atom": 31}, "notes_on_the_results": {"notes": ["By their coarse meshes of k-points, the list's energies can be several meV off.", "This is the lowest state found from seven collinear starts. The list's distances and energies, per Mn, are from rougher runs with fewer k-points, on the structure relaxed from parallel spins. With the two compared states relaxed and with the full k-points, this state lies 306 meV per Mn below parallel spins.", "The ground state's Fermi level lies about 0.1 eV below a gap of about 0.9 eV, with 2 holes between them for every 22 atoms.", "Spin–orbit coupling takes the ground state's density of states at the Fermi level from 0.64 to 0.29 per eV per atom. So large a change may come from a sharp peak, and is then unreliable."]}}